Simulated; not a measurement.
{"series": "Adsorption of the fluorocarbons on fluorinated wurtzite ZnO(10-10), with 11.9 F per nm²", "what_changes": "the carbon frame", "about": "These values are gathered from the members' own records, and the series may have further members that aren't given here. A pair of members is compared in the methods that have both. The methods disagree on it if two put it in opposite orders, each by more than any stated margin, and it's otherwise too close to tell if one is within that margin. Signs are counted likewise. A percentage is null where the mean size is within the margin. Agreement between methods doesn't show that they're right.", "quantities": [{"quantity": "adsorption energy, in eV", "methods_and_checks": ["Plane-wave PAW DFT, with one adsorbate in a periodic slab's cell. A learned potential proposed the poses, r²SCAN+rVV10 relaxed the best, and the other functionals took its lowest structure, which they relaxed again on metals and left as it was elsewhere, so another form may be lower in them. Each value is for the lowest structure found in which the adsorbate stays whole, counted from the clean slab and the free adsorbate, and is negative for binding. A member that reacted in every start, or in effect in its lowest structure, is missing. Reactions weren't searched for and no barrier was calculated, so a member with no remark on a lower product may be only metastable too. Members can also differ in their cell, as each one's coverage shows, and unlike surfaces in their slab's thickness and in how fully they're ended."], "members": [{"member": "CF4", "note": "0.7 per nm²; no bond to the surface; counted from a metastable form of the clean slab; its class is unchecked against measurements", "r²SCAN+rVV10": -0.33, "rev-vdW-DF2": -0.19, "RPBE-D3": -0.13, "HSE06-D3": -0.19, "ωB97M-V": -0.28}, {"member": "C4F6", "note": "0.7 per nm²; C bonded to the surface's O at 1.36 Å, with 2 Zn–O bonds of the slab opened; counted from a metastable form of the clean slab; its class is unchecked against measurements", "r²SCAN+rVV10": -0.97, "rev-vdW-DF2": -0.43, "RPBE-D3": 0.09, "HSE06-D3": -0.54, "ωB97M-V": -0.95}, {"member": "C4F8", "note": "0.7 per nm²; no bond to the surface; counted from a metastable form of the clean slab; its class is unchecked against measurements", "r²SCAN+rVV10": -0.58, "rev-vdW-DF2": -0.33, "RPBE-D3": -0.21, "HSE06-D3": -0.35, "ωB97M-V": -0.52}], "agreement": {"margin": 0.05, "all methods": {"on_each_member's_sign": {"agree": 2, "disagree": 1}, "on_each_pair's_order": {"agree": 1, "disagree": 2}}, "rev-vdW-DF2 against r²SCAN+rVV10": {"on_each_member's_sign": {"agree": 3, "disagree": 0}, "on_each_pair's_order": {"agree": 3, "disagree": 0}, "mean_difference": 0.31, "mean_absolute_difference_as_percent_of_the_mean_size": 49.5, "mean_absolute_difference_in_changes_between_members_as_percent_of_their_mean_size": 62.5}, "RPBE-D3 against r²SCAN+rVV10": {"on_each_member's_sign": {"agree": 2, "disagree": 1}, "on_each_pair's_order": {"agree": 1, "disagree": 2}, "mean_difference": 0.543, "mean_absolute_difference_as_percent_of_the_mean_size": 86.7, "mean_absolute_difference_in_changes_between_members_as_percent_of_their_mean_size": 134.4}, "HSE06-D3 against r²SCAN+rVV10": {"on_each_member's_sign": {"agree": 3, "disagree": 0}, "on_each_pair's_order": {"agree": 3, "disagree": 0}, "mean_difference": 0.267, "mean_absolute_difference_as_percent_of_the_mean_size": 42.6, "mean_absolute_difference_in_changes_between_members_as_percent_of_their_mean_size": 45.3}, "ωB97M-V against r²SCAN+rVV10": {"on_each_member's_sign": {"agree": 3, "disagree": 0}, "on_each_pair's_order": {"agree": 3, "disagree": 0}, "mean_difference": 0.0433, "mean_absolute_difference_as_percent_of_the_mean_size": 6.9, "mean_absolute_difference_in_changes_between_members_as_percent_of_their_mean_size": 6.2}}}]}